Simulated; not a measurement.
{"formula": "Ti3PdAl2C", "space_group": "Fd-3m", "property": "orbital make-up of the electronic states", "method": {"name": "r²SCAN, with Löwdin's projections of the states", "program": "our DFT code", "known_error": "In our tests on 61 crystals, our DFT code and VASP agreed within 0.05 eV on a centre and 1 point on a share nine times in ten, but another choice of orbitals often changes a share by 10 to 60% of itself, and typically moves a centre by 0.1 eV, or by 0.3 for an early metal's d and 0.7 for a metal's p."}, "notes": ["Our DFT code projects the states on free atoms' orbitals, made orthogonal by Löwdin's method, and our own script averages over energy, so counts and shares are approximate.", "A shell's centre is the mean energy of the middle 80% of its filled states, over all its element's atoms, and its marks are the means around their 10% and 90% points. Its count includes its share of the bonds, so a formally empty shell has one too.", "Energies are from the Fermi level, and states are counted down to −12 eV, or −17 for Ti 3d, Al 3p and C 2p. A shell may have gaps between its marks, so its centre is a mean and needn't be a level. Weight in a distant band can pull a mark far out, and the centre too.", "Densities of states are of both spins, and are converged to about 5%, except beside narrow peaks and in dips. Those at the Fermi level are averaged over about 0.1 eV, so beside a steep edge they take in its tail.", "The rest of the states lies in shells that aren't named, such as most elements' outer s, or in no orbital, as between the atoms. Most metals' empty p shells aren't projected on, so their neighbours' counts and shares take in part of that weight."], "values": {"filled_shells": {"Ti 3d": {"electrons_per_atom": 2.8, "centre_eV": -1.8, "lower_mark_eV": -5.1, "upper_mark_eV": -0.2}, "Pd 4d": {"electrons_per_atom": 9.3, "centre_eV": -4.2, "lower_mark_eV": -5.5, "upper_mark_eV": -2.7}, "Al 3p": {"electrons_per_atom": 2.4, "centre_eV": -2.94, "lower_mark_eV": null, "upper_mark_eV": -0.6}, "C 2p": {"electrons_per_atom": 3.4, "centre_eV": -3.24, "lower_mark_eV": -4.9, "upper_mark_eV": -2.1}}, "states_at_the_fermi_level_per_eV_per_atom": 0.91, "mean_states_per_eV_per_atom_in_ranges_from_the_fermi_level": {"−1.5 to 0 eV": 0.67, "−0.3 to 0 eV": 0.77, "0 to 0.3 eV": 0.48, "0 to 1.5 eV": 0.51}, "shares_at_the_fermi_level_percent": {"Ti 3d": 73, "Al 3p": 16, "Pd 4d": 4, "C 2p": 1, "the rest": 7}, "states_at_the_fermi_level_per_eV_per_atom_of_its_element": {"Ti 3d": 1.54, "Pd 4d": 0.24, "Al 3p": 0.5, "C 2p": 0.06}}, "structure": {"origin_choice": 2, "cell": {"a": 11.619}, "sites": [["Ti", "48f", 0.4417, 0.125, 0.125], ["Pd", "16c", 0, 0, 0], ["Al", "32e", 0.2097, 0.2097, 0.2097], ["C", "16d", 0.5, 0.5, 0.5]], "relaxed_in": "r²SCAN", "starting_structure": "a guess, made by putting other elements into another crystal's structure, and relaxing or resizing it with learned potentials"}, "ground_state": {"method": "r²SCAN", "program": "our DFT code", "energy_above_hull_meV_per_atom": 0, "magnetic_order": "none"}, "notes_on_the_results": {"notes": ["Part of Al 3p lies far down, among the s bands, which pull its lower mark down to −6.9 eV, so that isn't given as a value.", "Within 1.5 eV of the Fermi level the density of states, per eV and atom and averaged over about 0.1 eV, is highest (0.99) at the upper end of that range. Within 1.5 eV of the Fermi level it is lowest (0.32) at +1.00 eV."]}, "run_times": {"this_property": ["Our DFT code, r²SCAN single point with density of states (28 atoms, 6×6×6 k-mesh, 10×10×10 k-mesh for the density of states): 28 s on 16 vCPUs (AMD EPYC)."]}}